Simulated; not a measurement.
{"material": "Fm-3m Li₂Se(110) on Pbam Ca₂SnO₄(010)", "family": "junctions of semiconductors and insulators", "design": {"substrate": "Ca2SnO4", "film": "Li2Se", "fit": 1}, "method": "One abrupt interface between two stoichiometric slabs in vacuum, at 0 K, with the film strained to the substrate. Indices are on the axes of each space group's standard setting. Each crystal was relaxed beforehand in r²SCAN+rVV10 in VASP. The learned potential PET-MAD ranked its faces and endings, and with D3 chose the arrangement, and but for magnetic metals and some other magnets set the film's thinning and inner displacements and each slab's far face, which DFT holds as they are. r²SCAN+rVV10 in our DFT code (PAW, 480 eV, dipole correction) relaxed up to 6 Å on each side of the interface, and the same atoms of each slab alone, for up to three pairs of endings. The values are those of the pair with the highest work of separation less the cost of its two cuts, which is the potential's less what the bare slabs gain in DFT. Band edges are those of the unstrained bulk crystals in HSE06, plus any spin–orbit shift from r²SCAN in VASP, lined up by the atoms' potentials in each slab's middle, and followed to the interface along any field there.", "check_against_measurements": {"summary": "The valence offsets were compared with published measurements on 103 pairs, whatever face was measured, and the conduction offsets on 40, many of them derived from measured gaps. They were 0.91 and 0.93 eV off (root mean square). Half of the valence offsets were within 0.38 eV, but 19 missed by over 1 eV, and the worst by 3.9 eV. Sorted afterwards, those with a face that is said to be made neutral by a partly filled plane, or with a warning of a field, did no better than predicting no change, and those with a gap of over 6 eV were about 1.2 eV off. The work and the dipole are unchecked. About a fifth of the library was added after this comparison: most of its magnets, ordered alloys and semimetals, every crystal of over 24 atoms, and those with Pr, Nd or a noble gas.", "properties": {"valence offset": {"bar": "missed, with a mean error in a change of 0.92 eV, against a bar of 0.35 and 1.76 for predicting no change", "least_change_taken_as_resolved": "0.95 eV"}, "conduction offset": {"bar": "missed, with a mean error in a change of 0.70 eV, against a bar of 0.35 and 1.42 for predicting no change", "least_change_taken_as_resolved": "0.95 eV"}}}, "known_limit": "Our DFT code often warns that a k-mesh, which is shifted off Γ, lacks the crystal's symmetry. For 107 bulk crystals with that warning, the HSE06 gaps were within 0.1 eV of VASP's. Its effect on the slabs is untested.", "warnings": ["Nothing tests how far the two crystals would react in time, or whether this interface could be grown. Other faces, endings or oxygen contents can give very different values."], "caution": "Some of these results are doubtful; see the notes after them.", "substrate": {"formula": "Ca2SnO4", "space_group": "Pbam", "lattice_lengths_A": [5.748, 9.68, 3.268], "face": "(010)", "cells_in_the_ending": 1, "outer_planes_before_relaxing": "O, Sn at 0.5 Å, O at 1.0 Å, CaO at 2.3 Å", "on_the_relaxed_bare_face": "each element's outermost atom lies at a depth of 0.0 Å for O, 0.6 Å for Sn and 2.2 Å for Ca", "hse06_gap_eV": 4.47, "r2scan_rvv10_gap_without_spin_orbit_coupling_eV": 3.46, "spin_orbit_coupling_included": true, "bare_ionisation_energy_eV": 7.91, "bare_electron_affinity_eV": 3.43}, "film": {"formula": "Li2Se", "space_group": "Fm-3m", "lattice_lengths_A": [5.954, 5.954, 5.954], "face": "(110)", "cells_in_the_ending": 1, "outer_planes_before_relaxing": "Li₂Se, Li₂Se at 2.1 Å", "on_the_relaxed_bare_face": "each element's outermost atom lies at a depth of 0.0 Å for Se and 0.1 Å for Li", "note": "The lattice lengths are the unstrained crystal's, and the bare levels the strained film's.", "hse06_gap_eV": 3.68, "r2scan_rvv10_gap_without_spin_orbit_coupling_eV": 3.4, "spin_orbit_coupling_included": true, "bare_ionisation_energy_eV": 5.8, "bare_electron_affinity_eV": 2.12}, "fit": "3 cells of Li₂Se(110) on 4 of Ca₂SnO₄(010), with [001] along [100], in 75.1 Å² and 193 atoms; the film is strained by +3.5% and −3.5% in the plane and +0.4% along its normal", "values": {"valence_offset_eV": 2.12, "conduction_offset_eV": 1.33, "work_of_separation_J_per_m2": 1.33, "shortest_distance_across_A": 1.98, "interface_dipole_eV": 0.02, "alignment": "staggered (type II), with the lower conduction edge in Ca₂SnO₄ and the higher valence edge in Li₂Se"}, "standard_errors": {"work_of_separation_J_per_m2": 0.06, "valence_offset_eV": 0.5, "conduction_offset_eV": 0.5, "interface_dipole_eV": 0.45, "shortest_distance_across_A": 0.07}, "definitions": {"valence_offset_eV": "The film's valence edge less the substrate's.", "conduction_offset_eV": "The film's conduction edge less the substrate's.", "work_of_separation_J_per_m2": "The energy to part the interface into two relaxed slabs, with the film still strained.", "shortest_distance_across_A": "The shortest distance between an atom of the substrate and one of the film.", "interface_dipole_eV": "How far joining raises the film's levels against the substrate's, from where a common vacuum level puts them.", "standard_errors": "Rough allowances for tied endings, a field in a slab, charge in r²SCAN's bands or a semimetal's gap on the k-mesh. They aren't statistical, and leave out the method's own error."}, "search": ["the learned potential PET-MAD, with D3's dispersion, relaxed 30 placings of 3 pairs of endings, and has a work of separation of 1.38 J/m² for this one", "Ca₂SnO₄ ends, before relaxing and in one cell of its face, in O, Sn at 0.5 Å, O at 1.0 Å, CaO at 2.3 Å", "Li₂Se ends, before relaxing and in one cell of its face, in Li₂Se, Li₂Se at 2.1 Å"], "other_endings": ["in the same DFT with Ca₂SnO₄ ending in CaO, O at 1.4 Å, Sn at 1.9 Å, O at 2.3 Å, which ranks 0.13 J/m² behind: valence offset +1.12 eV, conduction offset +0.32 eV, dipole +0.92 eV and work of separation 1.21 J/m², with a bare ionisation energy of 6.00 eV for Ca₂SnO₄ and Li–O nearest across (its joined cell's furthest atom, of Li, moved 1.54 Å; less sure, for a rearranged joined cell)", "in the same DFT with Ca₂SnO₄ ending in CaO, CaO at 1.3 Å, O at 2.6 Å, which ranks 0.15 J/m² behind: valence offset +1.31 eV, conduction offset +0.52 eV, dipole +1.07 eV and work of separation 1.19 J/m², with a bare ionisation energy of 6.05 eV for Ca₂SnO₄ and Li–O nearest across (its joined cell's furthest atom, of Li, moved 1.34 Å; less sure, for a rearranged joined cell)", "another pair of endings ties with the first, in this ranking or in the potential's alone, so its values could have come first"], "bonding": "shortest distance across 1.98 Å (Li–O, the film's atom first); contacts within 1.17 times their covalent radii and 0.7 Å of both atoms' shortest: Li–O 12.0 per nm² at 1.98–2.15 Å, Se–Sn 4.0 per nm² at 2.60–2.82 Å", "structure": {"cell_A": [[0.0, 5.748, 0.0], [-13.072, 0.0, 0.0], [0.0, 0.0, 50.4]], "symbols": "Ca O O Ca O Sn O Ca O O Ca O Sn O Ca O O Ca O Sn O Ca O O Ca O Sn O Ca O O Ca O Sn O Ca O O Ca O Sn O Ca O O Ca O Sn O Ca O O Ca O Sn O Ca O O Ca O Sn O Ca O O Ca O Sn O Ca O O Ca O Sn O Ca O O Ca O Sn O Ca O O Ca O Sn O Ca O O Ca O Sn O Ca O O Ca O Sn O Ca O O Ca O Sn O Li Li Se Li Li Se Li Li Se Li Li Se Li Li Se Li Li Se Li Li Se Li Li Se Li Li Se Li Li Se Li Li Se Li Li Se Li Li Se Li Li Se Li Li Se Li Li Se Li Li Se Li Li Se Li Li Se Li Li Se Li Li Se Li Li Se Li Li Se Li Li Se Li Li Se Li Li Se Li Li Se", "substrate_atoms": 112, "positions_from_the_learned_potential_A": [[-9.8, 2.17, 6.89], [-8.17, 0.71, 6.89], [-8.17, 3.59, 7.87], [-9.8, 5.29, 8.02], [-9.8, 1.56, 9.34], [-8.17, 2.86, 9.77], [-9.8, 4.16, 10.25], [-9.8, 0.4, 11.53], [-8.17, 2.09, 11.64], [-8.17, 4.96, 12.74], [-9.8, 3.28, 12.85], [-9.8, 1.31, 14.13], [-8.17, 0.0, 14.61], [-9.8, 4.44, 15.08], [-9.8, 2.47, 16.37], [-8.17, 0.79, 16.48], [-8.17, 3.66, 17.58], [-9.8, 5.35, 17.69], [-9.8, 1.57, 18.97], [-8.17, 2.87, 19.45], [-9.8, 4.16, 19.91], [-9.8, 0.41, 21.14], [-8.12, 2.09, 21.29], [-8.09, 4.96, 22.31], [-9.8, 3.28, 22.44], [-9.81, 1.2, 23.4], [-8.29, 0.01, 24.16], [-9.83, 4.39, 24.45], [-6.54, 2.17, 6.89], [-4.9, 0.71, 6.89], [-4.9, 3.59, 7.87], [-6.54, 5.29, 8.02], [-6.54, 1.56, 9.34], [-4.9, 2.86, 9.77], [-6.54, 4.16, 10.25], [-6.54, 0.4, 11.53], [-4.9, 2.09, 11.64], [-4.9, 4.96, 12.74], [-6.54, 3.28, 12.85], [-6.54, 1.31, 14.13], [-4.9, 0.0, 14.61], [-6.54, 4.44, 15.08], [-6.54, 2.47, 16.37], [-4.9, 0.79, 16.48], [-4.9, 3.66, 17.58], [-6.54, 5.35, 17.69], [-6.54, 1.57, 18.97], [-4.9, 2.87, 19.45], [-6.5, 4.18, 19.92], [-6.52, 0.41, 21.17], [-4.88, 2.11, 21.35], [-4.9, 5.01, 22.57], [-6.54, 3.29, 22.53], [-6.66, 1.35, 23.91], [-4.97, 0.07, 24.41], [-6.7, 4.52, 24.89], [-3.27, 2.17, 6.89], [-1.63, 0.71, 6.89], [-1.63, 3.59, 7.87], [-3.27, 5.29, 8.02], [-3.27, 1.56, 9.34], [-1.63, 2.86, 9.77], [-3.27, 4.16, 10.25], [-3.27, 0.4, 11.53], [-1.63, 2.09, 11.64], [-1.63, 4.96, 12.74], [-3.27, 3.28, 12.85], [-3.27, 1.31, 14.13], [-1.63, 0.0, 14.61], [-3.27, 4.44, 15.08], [-3.27, 2.47, 16.37], [-1.63, 0.79, 16.48], [-1.63, 3.66, 17.58], [-3.27, 5.35, 17.69], [-3.27, 1.57, 18.97], [-1.63, 2.87, 19.45], [-3.27, 4.19, 19.96], [-3.27, 0.42, 21.25], [-1.65, 2.11, 21.35], [-1.63, 5.01, 22.55], [-3.27, 3.31, 22.6], [-3.26, 1.36, 23.98], [-1.57, 0.08, 24.4], [-3.25, 4.54, 24.97], [-13.07, 2.17, 6.89], [-11.44, 0.71, 6.89], [-11.44, 3.59, 7.87], [-13.07, 5.29, 8.02], [-0.0, 1.56, 9.34], [-11.44, 2.86, 9.77], [-13.07, 4.16, 10.25], [0.0, 0.4, 11.53], [-11.44, 2.09, 11.64], [-11.44, 4.96, 12.74], [0.0, 3.28, 12.85], [0.0, 1.31, 14.13], [-11.44, 0.0, 14.61], [0.0, 4.44, 15.08], [0.0, 2.47, 16.37], [-11.44, 0.79, 16.48], [-11.44, 3.66, 17.58], [0.0, 5.35, 17.69], [0.0, 1.57, 18.97], [-11.44, 2.87, 19.45], [-0.03, 4.18, 19.91], [-0.02, 0.41, 21.14], [-11.48, 2.08, 21.29], [-11.52, 4.95, 22.26], [-13.06, 3.29, 22.51], [-12.93, 1.35, 23.9], [-11.33, 0.0, 24.1], [-12.9, 4.53, 24.87], [-11.9, 2.37, 43.38], [-11.9, 5.56, 43.39], [-9.72, 1.09, 43.51], [-9.72, 5.42, 41.41], [-9.73, 2.51, 41.42], [-11.9, 3.97, 41.43], [-11.9, 2.52, 39.3], [-11.9, 5.42, 39.3], [-9.72, 1.09, 39.29], [-9.73, 5.4, 37.2], [-9.73, 2.53, 37.2], [-11.9, 3.96, 37.2], [-11.9, 2.52, 35.09], [-11.9, 5.41, 35.09], [-9.73, 1.09, 35.09], [-9.73, 5.4, 32.97], [-9.73, 2.53, 32.97], [-11.9, 3.96, 32.97], [-11.87, 2.51, 30.83], [-11.88, 5.4, 30.82], [-9.72, 1.09, 30.82], [-9.71, 5.33, 28.65], [-9.68, 2.52, 28.52], [-11.93, 3.92, 28.74], [-12.66, 2.66, 25.45], [-12.37, 5.19, 26.7], [-9.63, 0.96, 26.48], [-3.19, 2.37, 43.38], [-3.18, 5.56, 43.39], [-1.01, 1.09, 43.51], [-1.01, 5.42, 41.41], [-1.01, 2.51, 41.42], [-3.19, 3.97, 41.43], [-3.19, 2.52, 39.3], [-3.19, 5.42, 39.3], [-1.01, 1.09, 39.29], [-1.01, 5.4, 37.2], [-1.01, 2.53, 37.2], [-3.19, 3.96, 37.2], [-3.19, 2.52, 35.09], [-3.19, 5.41, 35.09], [-1.01, 1.09, 35.09], [-1.01, 5.4, 32.97], [-1.01, 2.53, 32.97], [-3.19, 3.96, 32.97], [-3.19, 2.5, 30.91], [-3.19, 5.43, 30.91], [-1.0, 1.1, 30.9], [-1.07, 5.35, 28.89], [-1.05, 2.6, 28.83], [-3.19, 3.95, 28.88], [-3.25, 2.62, 25.64], [-3.24, 5.23, 26.81], [-1.25, 1.13, 26.78], [-7.54, 2.37, 43.38], [-7.54, 5.56, 43.39], [-5.36, 1.09, 43.51], [-5.37, 5.42, 41.41], [-5.37, 2.51, 41.42], [-7.54, 3.97, 41.43], [-7.55, 2.52, 39.3], [-7.54, 5.42, 39.3], [-5.37, 1.09, 39.29], [-5.37, 5.4, 37.2], [-5.37, 2.53, 37.2], [-7.55, 3.96, 37.2], [-7.55, 2.52, 35.09], [-7.55, 5.41, 35.09], [-5.37, 1.09, 35.09], [-5.37, 5.4, 32.97], [-5.37, 2.53, 32.97], [-7.55, 3.96, 32.97], [-7.57, 2.51, 30.85], [-7.57, 5.41, 30.84], [-5.37, 1.1, 30.91], [-5.33, 5.36, 28.9], [-5.33, 2.6, 28.85], [-7.5, 3.93, 28.78], [-6.97, 2.64, 25.5], [-7.18, 5.21, 26.73], [-5.21, 1.13, 26.79]], "relaxed_positions_A": [[-9.8, 2.17, 6.89], [-8.17, 0.71, 6.89], [-8.17, 3.59, 7.87], [-9.8, 5.29, 8.02], [-9.8, 1.56, 9.34], [-8.17, 2.86, 9.77], [-9.8, 4.16, 10.25], [-9.8, 0.4, 11.53], [-8.17, 2.09, 11.64], [-8.17, 4.96, 12.74], [-9.8, 3.28, 12.85], [-9.8, 1.31, 14.13], [-8.17, 0.0, 14.61], [-9.8, 4.44, 15.08], [-9.8, 2.47, 16.37], [-8.17, 0.79, 16.48], [-8.17, 3.66, 17.58], [-9.8, 5.35, 17.69], [-9.8, 1.57, 18.97], [-8.17, 2.87, 19.45], [-9.8, 4.16, 19.9], [-9.8, 0.4, 21.15], [-8.12, 2.08, 21.29], [-8.09, 4.94, 22.31], [-9.8, 3.27, 22.45], [-9.81, 1.19, 23.39], [-8.29, 0.0, 24.17], [-9.83, 4.38, 24.44], [-6.54, 2.17, 6.89], [-4.9, 0.71, 6.89], [-4.9, 3.59, 7.87], [-6.54, 5.29, 8.02], [-6.54, 1.56, 9.34], [-4.9, 2.86, 9.77], [-6.54, 4.16, 10.25], [-6.54, 0.4, 11.53], [-4.9, 2.09, 11.64], [-4.9, 4.96, 12.74], [-6.54, 3.28, 12.85], [-6.54, 1.31, 14.13], [-4.9, 0.0, 14.61], [-6.54, 4.44, 15.08], [-6.54, 2.47, 16.37], [-4.9, 0.79, 16.48], [-4.9, 3.66, 17.58], [-6.54, 5.35, 17.69], [-6.54, 1.57, 18.97], [-4.9, 2.87, 19.45], [-6.51, 4.18, 19.91], [-6.52, 0.4, 21.19], [-4.88, 2.11, 21.35], [-4.9, 4.99, 22.57], [-6.55, 3.28, 22.54], [-6.66, 1.34, 23.89], [-4.97, 0.07, 24.42], [-6.7, 4.52, 24.89], [-3.27, 2.17, 6.89], [-1.63, 0.71, 6.89], [-1.63, 3.59, 7.87], [-3.27, 5.29, 8.02], [-3.27, 1.56, 9.34], [-1.63, 2.86, 9.77], [-3.27, 4.16, 10.25], [-3.27, 0.4, 11.53], [-1.63, 2.09, 11.64], [-1.63, 4.96, 12.74], [-3.27, 3.28, 12.85], [-3.27, 1.31, 14.13], [-1.63, 0.0, 14.61], [-3.27, 4.44, 15.08], [-3.27, 2.47, 16.37], [-1.63, 0.79, 16.48], [-1.63, 3.66, 17.58], [-3.27, 5.35, 17.69], [-3.27, 1.57, 18.97], [-1.63, 2.87, 19.45], [-3.27, 4.19, 19.95], [-3.27, 0.41, 21.27], [-1.65, 2.11, 21.35], [-1.62, 5.0, 22.56], [-3.27, 3.3, 22.62], [-3.26, 1.35, 23.96], [-1.57, 0.07, 24.41], [-3.25, 4.53, 24.97], [-13.07, 2.17, 6.89], [-11.44, 0.71, 6.89], [-11.44, 3.59, 7.87], [-13.07, 5.29, 8.02], [-0.0, 1.56, 9.34], [-11.44, 2.86, 9.77], [-13.07, 4.16, 10.25], [0.0, 0.4, 11.53], [-11.44, 2.09, 11.64], [-11.44, 4.96, 12.74], [0.0, 3.28, 12.85], [0.0, 1.31, 14.13], [-11.44, 0.0, 14.61], [0.0, 4.44, 15.08], [0.0, 2.47, 16.37], [-11.44, 0.79, 16.48], [-11.44, 3.66, 17.58], [0.0, 5.35, 17.69], [0.0, 1.57, 18.97], [-11.44, 2.87, 19.45], [-0.03, 4.18, 19.91], [-0.02, 0.4, 21.16], [-11.48, 2.08, 21.28], [-11.52, 4.94, 22.27], [-13.06, 3.28, 22.52], [-12.93, 1.35, 23.89], [-11.32, 0.0, 24.12], [-12.89, 4.53, 24.87], [-11.91, 2.36, 43.42], [-11.9, 5.55, 43.42], [-9.72, 1.08, 43.55], [-9.73, 5.41, 41.45], [-9.73, 2.5, 41.45], [-11.9, 3.96, 41.47], [-11.91, 2.5, 39.34], [-11.9, 5.41, 39.34], [-9.73, 1.08, 39.33], [-9.73, 5.39, 37.24], [-9.73, 2.52, 37.24], [-11.91, 3.95, 37.24], [-11.91, 2.51, 35.12], [-11.91, 5.4, 35.12], [-9.73, 1.08, 35.12], [-9.73, 5.39, 33.01], [-9.73, 2.52, 33.01], [-11.91, 3.95, 33.01], [-11.87, 2.51, 30.87], [-11.88, 5.39, 30.86], [-9.73, 1.08, 30.82], [-9.72, 5.32, 28.66], [-9.7, 2.51, 28.56], [-11.95, 3.91, 28.73], [-12.66, 2.66, 25.49], [-12.36, 5.19, 26.71], [-9.65, 0.96, 26.45], [-3.19, 2.36, 43.42], [-3.19, 5.55, 43.42], [-1.01, 1.08, 43.55], [-1.01, 5.41, 41.45], [-1.01, 2.5, 41.45], [-3.19, 3.96, 41.47], [-3.19, 2.5, 39.34], [-3.19, 5.41, 39.34], [-1.01, 1.08, 39.33], [-1.01, 5.39, 37.24], [-1.01, 2.52, 37.24], [-3.19, 3.95, 37.24], [-3.19, 2.51, 35.12], [-3.19, 5.4, 35.12], [-1.01, 1.08, 35.12], [-1.01, 5.39, 33.01], [-1.01, 2.52, 33.01], [-3.19, 3.95, 33.01], [-3.19, 2.5, 30.94], [-3.2, 5.41, 30.94], [-1.01, 1.09, 30.91], [-1.07, 5.34, 28.92], [-1.05, 2.59, 28.88], [-3.2, 3.93, 28.87], [-3.25, 2.63, 25.68], [-3.24, 5.24, 26.83], [-1.26, 1.13, 26.77], [-7.55, 2.36, 43.42], [-7.55, 5.55, 43.42], [-5.37, 1.08, 43.55], [-5.37, 5.41, 41.45], [-5.37, 2.5, 41.45], [-7.55, 3.96, 41.47], [-7.55, 2.5, 39.34], [-7.55, 5.41, 39.34], [-5.37, 1.08, 39.33], [-5.37, 5.39, 37.24], [-5.37, 2.52, 37.24], [-7.55, 3.95, 37.24], [-7.55, 2.51, 35.12], [-7.55, 5.4, 35.12], [-5.37, 1.08, 35.12], [-5.37, 5.39, 33.01], [-5.37, 2.52, 33.01], [-7.55, 3.95, 33.01], [-7.58, 2.5, 30.88], [-7.58, 5.39, 30.87], [-5.38, 1.08, 30.92], [-5.34, 5.34, 28.93], [-5.34, 2.59, 28.89], [-7.5, 3.91, 28.76], [-6.96, 2.65, 25.53], [-7.2, 5.22, 26.74], [-5.21, 1.13, 26.78]], "largest_force_eV_per_A": 0.064}, "notes_on_the_results": {"warnings": ["The joined cell has rearranged, moving an atom of Li in Li₂Se by 1.4 Å, and another search could end elsewhere.", "The crystals have begun to react or mix, and the values include that. These atoms have lost at least half of their shortest bonds to their own crystal, and are bonded to the other: 1 Li of Li₂Se (from Se to O)."]}, "run_times": ["structure search with the learned potential PET-MAD and D3 (193 atoms): 440 s on 16 vCPUs (AMD EPYC).", "r²SCAN+rVV10 potentials and edges of a bulk crystal in our DFT code, 2 runs (3 to 14 atoms): 9 to 17 s each on 16 vCPUs (AMD EPYC, Intel Xeon).", "HSE06 band edges of a bulk crystal in our DFT code, 2 runs (3 to 14 atoms): 5 to 13 s each on 16 vCPUs (AMD EPYC).", "r²SCAN+rVV10 relaxation of a slab in our DFT code, 7 runs (81 to 193 atoms): 56 to 896 s each on 16 vCPUs (AMD EPYC, Intel Xeon).", "r²SCAN+rVV10 single point of a slab in our DFT code, 7 runs (81 to 193 atoms): 28 to 212 s each on 16 vCPUs (AMD EPYC, Intel Xeon)."]}